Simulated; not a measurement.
{"series": "On δ-ZnCl₂(100), one Zn atom takes 2 of a neutral base", "what_changes": "the ligand", "about": "These values are gathered from the members' own records, and the series may have further members that aren't given here. A pair of members is compared in the methods that have both. The methods disagree on it if two put it in opposite orders, each by more than any stated margin, and it's otherwise too close to tell if one is within that margin. Signs are counted likewise. A percentage is null where the mean size is within the margin. Agreement between methods doesn't show that they're right.", "quantities": [{"quantity": "the energy to take up the last ligand, in eV", "methods_and_checks": ["A model of a step in thermal atomic layer etching. Materials and reagents are varied systematically, so this pair needn't be a known or workable etch. Each value is the energy of its equation's right side less the left, so a large positive one is a very unfavourable step. What isn't in square brackets is a gas. Each gas is the one written molecule, though some would condense or form dimers, as those of Al and Ga do strongly. Plane-wave PAW DFT, with no zero-point terms. Learned potentials proposed the structures, r²SCAN+rVV10 converged them, and any other method is a single point on those. RPBE has no dispersion term, so can put a state that dispersion binds, as it does a large adsorbed molecule, far too high. This sort of step hasn't been checked against measurements on surfaces. With two or more ligands on the atom, one search alone can miss a far lower form. "], "members": [{"member": "CH₃CN", "note": "[Zn with 1 CH₃CN] + CH₃CN → [Zn with 2 CH₃CN]. With 2 CH₃CN, 1 of the surface's own Cl has gone to a new site, and that state's energy includes this, on which the methods can differ much.", "r²SCAN+rVV10": -0.53, "HSE06-D3(BJ)": -0.42, "rev-vdW-DF2": -0.4, "RPBE": 0.36, "ωB97M-V": -0.55}, {"member": "CO", "note": "One of its states wasn't found as a sound minimum, though it may have one."}, {"member": "NMe₃", "note": "[Zn with 1 NMe₃] + NMe₃ → [Zn with 2 NMe₃]. With 2 NMe₃, 1 of the surface's own Cl has gone to a new site, and that state's energy includes this, on which the methods can differ much. NMe₃ is trimethylamine. By a learned potential, the surface with 2 NMe₃ on its Zn atom is metastable by about 0.3 eV.", "r²SCAN+rVV10": -0.43, "HSE06-D3(BJ)": -0.32, "rev-vdW-DF2": -0.34, "RPBE": 0.69, "ωB97M-V": -0.56}, {"member": "N₂H₄", "note": "[Zn with 1 N₂H₄] + N₂H₄ → [Zn with 2 N₂H₄]. With 2 N₂H₄, the Zn atom has moved 2.5 Å from its site, and is already partly removed.", "r²SCAN+rVV10": -1.41, "HSE06-D3(BJ)": -1.28, "rev-vdW-DF2": -1.33, "RPBE": -0.51, "ωB97M-V": -1.38}, {"member": "PEt₃", "note": "[Zn with 1 PEt₃] + PEt₃ → [Zn with 2 PEt₃]. PEt₃ is triethylphosphine.", "r²SCAN+rVV10": -0.82, "HSE06-D3(BJ)": -0.92, "rev-vdW-DF2": -0.75, "RPBE": 0.64, "ωB97M-V": -0.91}, {"member": "PMe₃", "note": "[Zn with 1 PMe₃] + PMe₃ → [Zn with 2 PMe₃]. PMe₃ is trimethylphosphine. By a learned potential, the surface with 2 PMe₃ on its Zn atom is metastable by about 0.5 eV.", "r²SCAN+rVV10": -0.75, "HSE06-D3(BJ)": -0.81, "rev-vdW-DF2": -0.66, "RPBE": 0.38, "ωB97M-V": -0.81}, {"member": "SMe₂", "note": "[Zn with 1 SMe₂] + SMe₂ → [Zn with 2 SMe₂]. SMe₂ is dimethyl sulfide. By a learned potential, the surface with 2 SMe₂ on its Zn atom is metastable by about 0.2 eV.", "r²SCAN+rVV10": -0.4, "HSE06-D3(BJ)": -0.41, "rev-vdW-DF2": -0.32, "RPBE": 0.43, "ωB97M-V": -0.41}, {"member": "THF", "note": "One of its states wasn't found as a sound minimum, though it may have one."}, {"member": "py", "note": "[Zn with 1 py] + pyridine → [Zn with 2 py]. With 2 py, 1 of the surface's own Cl has gone to a new site, and that state's energy includes this, on which the methods can differ much. py is pyridine.", "r²SCAN+rVV10": -0.9, "HSE06-D3(BJ)": -0.83, "rev-vdW-DF2": -0.79, "ωB97M-V": -1.0}]}, {"quantity": "the energy for the atom to leave with its ligands, in eV", "methods_and_checks": ["A model of a step in thermal atomic layer etching. Materials and reagents are varied systematically, so this pair needn't be a known or workable etch. Each value is the energy of its equation's right side less the left, so a large positive one is a very unfavourable step. What isn't in square brackets is a gas. Each gas is the one written molecule, though some would condense or form dimers, as those of Al and Ga do strongly. Plane-wave PAW DFT, with no zero-point terms. Learned potentials proposed the structures, r²SCAN+rVV10 converged them, and any other method is a single point on those. RPBE has no dispersion term, so can put a state that dispersion binds, as it does a large adsorbed molecule, far too high. This sort of step hasn't been checked against measurements on surfaces. With two or more ligands on the atom, one search alone can miss a far lower form. "], "members": [{"member": "CH₃CN", "note": "[Zn with 2 CH₃CN] → [vacancy] + ZnCl₂(CH₃CN)₂. With 2 CH₃CN, 1 of the surface's own Cl has gone to a new site, and that state's energy includes this, on which the methods can differ much. In r²SCAN+rVV10 the vacancy can heal by 0.8 eV.", "r²SCAN+rVV10": 2.35, "HSE06-D3(BJ)": 2.37, "rev-vdW-DF2": 2.06, "RPBE": 0.17, "ωB97M-V": 2.44}, {"member": "CO", "note": "[Zn with 2 CO] → [vacancy] + ZnCl₂(CO)₂. By a learned potential, the surface with 2 CO on its Zn atom is metastable by about 0.5 eV. In r²SCAN+rVV10 the vacancy can heal by 0.8 eV.", "r²SCAN+rVV10": 1.99, "HSE06-D3(BJ)": 2.01, "rev-vdW-DF2": 1.7, "RPBE": 0.27, "ωB97M-V": 1.96}, {"member": "NMe₃", "note": "[Zn with 2 NMe₃] → [vacancy] + ZnCl₂(NMe₃)₂. With 2 NMe₃, 1 of the surface's own Cl has gone to a new site, and that state's energy includes this, on which the methods can differ much. By a learned potential, the surface with 2 NMe₃ on its Zn atom is metastable by about 0.3 eV. In r²SCAN+rVV10 the vacancy can heal by 0.8 eV.", "r²SCAN+rVV10": 1.7, "HSE06-D3(BJ)": 1.74, "rev-vdW-DF2": 1.48, "RPBE": -0.45, "ωB97M-V": 1.87}, {"member": "N₂H₄", "note": "[Zn with 2 N₂H₄] → [vacancy] + ZnCl₂(N₂H₄)₂. With 2 N₂H₄, the Zn atom has moved 2.5 Å from its site, and is already partly removed. In r²SCAN+rVV10 the vacancy can heal by 0.8 eV.", "r²SCAN+rVV10": 2.76, "HSE06-D3(BJ)": 2.72, "rev-vdW-DF2": 2.52, "RPBE": 0.73, "ωB97M-V": 2.75}, {"member": "PEt₃", "note": "[Zn with 2 PEt₃] → [vacancy] + ZnCl₂(PEt₃)₂. In r²SCAN+rVV10 the vacancy can heal by 0.8 eV.", "r²SCAN+rVV10": 2.2, "HSE06-D3(BJ)": 2.44, "rev-vdW-DF2": 2.03, "RPBE": -0.56, "ωB97M-V": 2.44}, {"member": "PMe₃", "note": "[Zn with 2 PMe₃] → [vacancy] + ZnCl₂(PMe₃)₂. By a learned potential, the surface with 2 PMe₃ on its Zn atom is metastable by about 0.5 eV. In r²SCAN+rVV10 the vacancy can heal by 0.8 eV.", "r²SCAN+rVV10": 2.18, "HSE06-D3(BJ)": 2.39, "rev-vdW-DF2": 1.98, "RPBE": -0.19, "ωB97M-V": 2.38}, {"member": "SMe₂", "note": "[Zn with 2 SMe₂] → [vacancy] + ZnCl₂(SMe₂)₂. By a learned potential, the surface with 2 SMe₂ on its Zn atom is metastable by about 0.2 eV. In r²SCAN+rVV10 the vacancy can heal by 0.8 eV.", "r²SCAN+rVV10": 1.93, "HSE06-D3(BJ)": 2.1, "rev-vdW-DF2": 1.71, "RPBE": -0.09, "ωB97M-V": 2.05}, {"member": "THF", "note": "One of its states wasn't found as a sound minimum, though it may have one."}, {"member": "py", "note": "[Zn with 2 py] → [vacancy] + ZnCl₂(py)₂. With 2 py, 1 of the surface's own Cl has gone to a new site, and that state's energy includes this, on which the methods can differ much. In r²SCAN+rVV10 the vacancy can heal by 0.8 eV.", "r²SCAN+rVV10": 2.16, "HSE06-D3(BJ)": 2.23, "rev-vdW-DF2": 1.9, "ωB97M-V": 2.32}]}, {"quantity": "the energy of the whole removal from this site, in eV", "methods_and_checks": ["A model of a step in thermal atomic layer etching. Materials and reagents are varied systematically, so this pair needn't be a known or workable etch. Each value is the energy of its equation's right side less the left, so a large positive one is a very unfavourable step. What isn't in square brackets is a gas. Each gas is the one written molecule, though some would condense or form dimers, as those of Al and Ga do strongly. Plane-wave PAW DFT, with no zero-point terms. Learned potentials proposed the structures, r²SCAN+rVV10 converged them, and any other method is a single point on those. RPBE has no dispersion term, so can put a state that dispersion binds, as it does a large adsorbed molecule, far too high. This sort of step hasn't been checked against measurements on surfaces. With two or more ligands on the atom, one search alone can miss a far lower form. "], "members": [{"member": "CH₃CN", "note": "[surface] + 2 CH₃CN → [vacancy] + ZnCl₂(CH₃CN)₂. In r²SCAN+rVV10 the vacancy can heal by 0.8 eV.", "r²SCAN+rVV10": 1.33, "HSE06-D3(BJ)": 1.49, "rev-vdW-DF2": 1.25, "RPBE": 0.61, "ωB97M-V": 1.41}, {"member": "CO", "note": "[surface] + 2 CO → [vacancy] + ZnCl₂(CO)₂. In r²SCAN+rVV10 the vacancy can heal by 0.8 eV.", "r²SCAN+rVV10": 2.05, "HSE06-D3(BJ)": 2.23, "rev-vdW-DF2": 1.9, "RPBE": 1.15, "ωB97M-V": 2.25}, {"member": "NMe₃", "note": "[surface] + 2 NMe₃ → [vacancy] + ZnCl₂(NMe₃)₂. In r²SCAN+rVV10 the vacancy can heal by 0.8 eV.", "r²SCAN+rVV10": 0.35, "HSE06-D3(BJ)": 0.56, "RPBE": 0.24}, {"member": "N₂H₄", "note": "[surface] + 2 N₂H₄ → [vacancy] + ZnCl₂(N₂H₄)₂. In r²SCAN+rVV10 the vacancy can heal by 0.8 eV.", "r²SCAN+rVV10": 0.42, "HSE06-D3(BJ)": 0.62, "rev-vdW-DF2": 0.38, "RPBE": -0.06, "ωB97M-V": 0.5}, {"member": "PEt₃", "note": "[surface] + 2 PEt₃ → [vacancy] + ZnCl₂(PEt₃)₂. In r²SCAN+rVV10 the vacancy can heal by 0.8 eV.", "r²SCAN+rVV10": 0.1, "HSE06-D3(BJ)": 0.18, "rev-vdW-DF2": 0.1, "RPBE": -0.04, "ωB97M-V": 0.24}, {"member": "PMe₃", "note": "[surface] + 2 PMe₃ → [vacancy] + ZnCl₂(PMe₃)₂. In r²SCAN+rVV10 the vacancy can heal by 0.8 eV.", "r²SCAN+rVV10": 0.32, "HSE06-D3(BJ)": 0.43, "rev-vdW-DF2": 0.32, "RPBE": -0.07, "ωB97M-V": 0.51}, {"member": "SMe₂", "note": "[surface] + 2 SMe₂ → [vacancy] + ZnCl₂(SMe₂)₂. In r²SCAN+rVV10 the vacancy can heal by 0.8 eV.", "r²SCAN+rVV10": 0.79, "HSE06-D3(BJ)": 0.95, "rev-vdW-DF2": 0.73, "RPBE": 0.37, "ωB97M-V": 0.92}, {"member": "THF", "note": "[surface] + 2 THF → [vacancy] + ZnCl₂(THF)₂. In r²SCAN+rVV10 the vacancy can heal by 0.8 eV.", "r²SCAN+rVV10": 0.86, "HSE06-D3(BJ)": 1.11, "rev-vdW-DF2": 0.84, "RPBE": 0.64, "ωB97M-V": 0.86}, {"member": "py", "note": "[surface] + 2 pyridine → [vacancy] + ZnCl₂(py)₂. In r²SCAN+rVV10 the vacancy can heal by 0.8 eV.", "r²SCAN+rVV10": 0.39, "HSE06-D3(BJ)": 0.53, "RPBE": -0.02, "ωB97M-V": 0.41}]}, {"quantity": "the energy of the whole removal from the bulk crystal, in eV", "methods_and_checks": ["A model of a step in thermal atomic layer etching. Materials and reagents are varied systematically, so this pair needn't be a known or workable etch. Each value is the energy of its equation's right side less the left, so a large positive one is a very unfavourable step. What isn't in square brackets is a gas. Each gas is the one written molecule, though some would condense or form dimers, as those of Al and Ga do strongly. Plane-wave PAW DFT, with no zero-point terms. Learned potentials proposed the structures, r²SCAN+rVV10 converged them, and any other method is a single point on those. RPBE has no dispersion term, so can put a state that dispersion binds, as it does a large adsorbed molecule, far too high. This sort of step hasn't been checked against measurements on surfaces. With two or more ligands on the atom, one search alone can miss a far lower form. "], "members": [{"member": "CH₃CN", "note": "[Zn's share of the crystal] + 2 CH₃CN → ZnCl₂(CH₃CN)₂.", "r²SCAN+rVV10": 0.36, "HSE06-D3(BJ)": 0.49, "RPBE": -0.12, "ωB97M-V": 0.45}, {"member": "CO", "note": "[Zn's share of the crystal] + 2 CO → ZnCl₂(CO)₂.", "r²SCAN+rVV10": 1.08, "HSE06-D3(BJ)": 1.23, "rev-vdW-DF2": 0.98, "RPBE": 0.42, "ωB97M-V": 1.29}, {"member": "NMe₃", "note": "[Zn's share of the crystal] + 2 NMe₃ → ZnCl₂(NMe₃)₂.", "r²SCAN+rVV10": -0.62, "HSE06-D3(BJ)": -0.44, "rev-vdW-DF2": -0.59, "RPBE": -0.49, "ωB97M-V": -0.62}, {"member": "N₂H₄", "note": "[Zn's share of the crystal] + 2 N₂H₄ → ZnCl₂(N₂H₄)₂.", "r²SCAN+rVV10": -0.55, "HSE06-D3(BJ)": -0.38, "rev-vdW-DF2": -0.54, "RPBE": -0.79, "ωB97M-V": -0.46}, {"member": "PEt₃", "note": "[Zn's share of the crystal] + 2 PEt₃ → ZnCl₂(PEt₃)₂.", "r²SCAN+rVV10": -0.87, "HSE06-D3(BJ)": -0.83, "rev-vdW-DF2": -0.81, "RPBE": -0.77, "ωB97M-V": -0.71}, {"member": "PMe₃", "note": "[Zn's share of the crystal] + 2 PMe₃ → ZnCl₂(PMe₃)₂.", "r²SCAN+rVV10": -0.65, "HSE06-D3(BJ)": -0.57, "rev-vdW-DF2": -0.59, "RPBE": -0.8, "ωB97M-V": -0.44}, {"member": "SMe₂", "note": "[Zn's share of the crystal] + 2 SMe₂ → ZnCl₂(SMe₂)₂.", "r²SCAN+rVV10": -0.18, "HSE06-D3(BJ)": -0.05, "rev-vdW-DF2": -0.19, "RPBE": -0.36, "ωB97M-V": -0.03}, {"member": "THF", "note": "[Zn's share of the crystal] + 2 THF → ZnCl₂(THF)₂.", "r²SCAN+rVV10": -0.11, "HSE06-D3(BJ)": 0.11, "rev-vdW-DF2": -0.07, "RPBE": -0.09, "ωB97M-V": -0.1}, {"member": "py", "note": "[Zn's share of the crystal] + 2 pyridine → ZnCl₂(py)₂.", "r²SCAN+rVV10": -0.58, "HSE06-D3(BJ)": -0.47, "rev-vdW-DF2": -0.59, "RPBE": -0.75, "ωB97M-V": -0.54}]}]}